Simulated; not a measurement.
{"property": "how strain changes a point defect's energies", "host": "4H-SiC", "formula": "SiC", "defect": "B on a site of Si paired with Mg on a site of Si", "symbol": "B_Si–Mg_Si", "method": "Plane-wave PAW DFT, in a supercell of 400 sites with one k-point at Γ, Gaussian smearing of 0.01 eV and no symmetry, at 0 K and without vibrations, dispersion or spin–orbit coupling. Each charge starts from its own lowest site, structure and spin, which a search of many sites, rebonded shapes and random moves had found in r²SCAN and HSE06, without strain and with an older build. HSE06 relaxed the atoms to 0.005 eV/Å without strain, and to 0.01 at each strain of the series. DD-r²SCAN and r²SCAN each moved the atoms again, without strain. Each method has its own lattice and elastic constants, and its cutoff's middle is 390 eV in HSE06, 450 eV in DD-r²SCAN and 450 eV in r²SCAN. DD-r²SCAN is a dielectric-dependent global hybrid on r²SCAN, whose 15.1% of exact exchange is the inverse of r²SCAN's optical permittivity. G₀W₀ gives only the slope of the host's gap, on r²SCAN's orbitals and lattice and among 6×6×2 k-points. Each relaxed cell was searched for lower electronic states, with an open shell's net spin held. A strained one starts from the unstrained structure and magnetic order, so another form may come lower under strain. Dipoles come from the stress less the perfect supercell's, averaged over the defect's own symmetry. Charged formation energies have Kumagai and Oba's correction, with r²SCAN's static permittivity and its slope in the strain. Their dipoles take the band edge's own slope, in place of the program's estimated offset.", "known_error": "Against measurements, and as a share of their mean size, HSE06 missed the volumes of 12 dopants in Si, Ge, GaAs and diamond by 20% on average, the pressure shifts of 16 levels in Si, Ge, GaAs and InP by 19%, and the traceless dipoles of 6 defects in Si and diamond by 26%, with every clear sign right. Most of those levels' shifts are largely the band's own. No other host was checked, and so no oxide or nitride.", "definitions": "Strain and stress are positive in tension. The conventional cell's a lies along x and its b in the plane of x and y, and tensors are listed as xx, yy, zz, yz, xz and xy. The elastic dipole is minus the formation energy's slope in the strain, with the atoms' chemical potentials fixed. The relaxation volume is that energy's slope in the pressure, where 1 Å³ is 6.24 meV/GPa. It's the crystal's change of volume at a fixed number of sites. An atom's listed neighbours are only its nearest, and may leave out bonds that are over about a tenth longer. A charged defect's values depend on where its electrons go, and have the Fermi level tied to the valence band's top unless they name the conduction band. Where a strain splits either edge, dipoles and slopes take its mean, while the series takes the highest valence state and the lowest conduction one. Under biaxial strain the crystal is a film on the named plane with a free face, and under uniaxial stress a bar along the named direction with free sides, both by linear elasticity. Slopes are for the printed orientation under each equivalent plane or direction. The series takes at each sign the one that lowers the energy most, as if the defect could turn. Each charge is oriented and turned by itself, so the difference of two charges' printed slopes needn't be a level's. The values hold only for the printed form and its copies under the host's symmetry. Any form on an unlike site or along an unlike bond (basal instead of along c, or the reverse) wasn't strained, though it can lie close in energy and have slopes of the other sign.", "notes": ["At the charge 0: Another spin lay close in the search, so the spin is uncertain.", "At the charge -1: Another spin lay close in the search, so the spin is uncertain.", "By the search it can also take the charge -3 and +1, at which it wasn't strained."], "host_crystal": {"space_group": "P6_3mc", "a_b_c_Å": {"HSE06": [3.073, 3.073, 10.056], "DD-r²SCAN": [3.069, 3.069, 10.048], "r²SCAN": [3.078, 3.078, 10.077]}, "volume_per_atom_Å3": {"HSE06": 10.28, "DD-r²SCAN": 10.25, "r²SCAN": 10.33}, "bulk_modulus_GPa": {"HSE06": 233, "DD-r²SCAN": 235, "r²SCAN": 227}, "elastic_constants_in_HSE06_GPa": {"C11": 528, "C12": 115, "C13": 58, "C33": 577, "C44": 171, "C66": 207}, "band_gap_eV": {"HSE06": 3.15, "DD-r²SCAN": 3.51, "r²SCAN": 2.61}, "gap_under_pressure_meV_per_GPa": {"HSE06": 2.4, "DD-r²SCAN": 3.0, "r²SCAN": 2.2, "G₀W₀": 4.4}, "dipole_to_add_per_unit_charge_for_the_conduction_band_in_HSE06_eV": [-2.6, -2.6, 6.7, 0.0, 0.0, 0.0]}, "states": [{"charge": 0, "net_spin_μB": 3, "structure_in_HSE06": {"point_group_within_0.04_Å": "1", "in_words": "One B has 4 C at 1.67 to 1.78 Å, and lies on a site of Si, which in the perfect crystal has 4 neighbours at a mean 1.88 Å. One Mg has 4 C at 2.12 to 2.16 Å, and lies on a site of Si, which in the perfect crystal has 4 neighbours at a mean 1.88 Å. The host's other largest moves are C by 0.39 Å. The largest moments, in μB, are 0.44 on C, 0.39 on C, 0.38 on C and 0.33 on C.", "nearest_atoms_Å": ["B -0.76 -1.29 0.05", "Mg 0.76 1.29 -0.05", "C 0.66 -0.74 -0.63", "C -2.17 -0.45 -0.56", "C -0.74 -1.27 1.79", "C -0.73 -2.96 -0.57", "C -0.93 2.39 -0.67", "C 2.50 2.38 -0.65", "C 0.81 1.39 2.11"]}, "Bader_charges_and_volumes_in_HSE06": "B +1.77 e and 3.1 Å³; Mg +1.61 e and 5.4 Å³; the perfect host's C -2.87 e and 16.3 Å³; the perfect host's Si +2.87 e and 4.3 Å³", "elastic_dipole_eV": {"HSE06": [-0.2, 3.2, 0.5, 0.9, 1.0, -0.4], "DD-r²SCAN": [0.0, 3.5, 0.7, 0.9, 1.1, -0.4], "r²SCAN": [-0.2, 3.2, 0.3, 0.8, 1.0, -0.3]}, "relaxation_volume_Å3": {"HSE06": 0.8, "DD-r²SCAN": 0.9, "r²SCAN": 0.8}, "slopes_of_the_formation_energy": {"meV_per_%_of_biaxial_strain": {"(0 0 1)": {"HSE06": -29, "DD-r²SCAN": -34, "r²SCAN": -29}}, "meV_per_%_of_strain_under_uniaxial_stress": {"[1 0 0]": {"HSE06": 9, "DD-r²SCAN": 8, "r²SCAN": 9}, "[1 1 0]": {"HSE06": -18, "DD-r²SCAN": -20, "r²SCAN": -19}, "[0 1 0]": {"HSE06": -26, "DD-r²SCAN": -28, "r²SCAN": -25}}}}, {"charge": -1, "net_spin_μB": 2, "structure_in_HSE06": {"point_group_within_0.04_Å": "1", "in_words": "One B has 4 C at 1.67 to 1.78 Å, and lies on a site of Si, which in the perfect crystal has 4 neighbours at a mean 1.88 Å. One Mg has 4 C at 2.07 to 2.16 Å, and lies on a site of Si, which in the perfect crystal has 4 neighbours at a mean 1.88 Å. The host's other largest moves are C by 0.38 Å. The largest moments, in μB, are 0.46 on C, 0.41 on C, 0.12 on Mg and 0.12 on C.", "nearest_atoms_Å": ["B -1.51 -0.02 0.02", "Mg 1.51 0.02 -0.02", "C -0.33 0.93 -0.67", "C -1.50 -0.01 1.77", "C -1.50 -1.66 -0.59", "C -2.95 0.83 -0.60", "C 1.57 -0.01 2.04", "C 3.26 0.96 -0.70", "C 1.58 -2.02 -0.71"]}, "Bader_charges_and_volumes_in_HSE06": "B +1.77 e and 3.2 Å³; Mg +1.62 e and 5.2 Å³", "elastic_dipole_eV": {"HSE06": [-0.4, -2.2, 6.6, 0.1, -0.3, -1.4], "DD-r²SCAN": [0.0, -1.9, 6.7, 0.0, -0.2, -1.3], "r²SCAN": [-0.7, -2.6, 7.1, 0.4, -0.2, -1.7]}, "relaxation_volume_Å3": {"HSE06": 0.9, "DD-r²SCAN": 1.1, "r²SCAN": 0.9}, "relaxation_volume_with_the_Fermi_level_at_the_conduction_band_Å3": {"HSE06": 0.6, "DD-r²SCAN": 0.6, "r²SCAN": 0.6}, "slopes_of_the_formation_energy": {"meV_per_%_of_biaxial_strain": {"(0 0 1)": {"HSE06": 39, "DD-r²SCAN": 32, "r²SCAN": 45}}, "meV_per_%_of_strain_under_uniaxial_stress": {"[1 0 0]": {"HSE06": 4, "DD-r²SCAN": 1, "r²SCAN": 6}, "[1 1 0]": {"HSE06": 36, "DD-r²SCAN": 32, "r²SCAN": 41}, "[0 1 0]": {"HSE06": 6, "DD-r²SCAN": 5, "r²SCAN": 7}}}}, {"charge": -2, "net_spin_μB": 1, "structure_in_HSE06": {"point_group_within_0.04_Å": "1", "in_words": "One B has 4 C at 1.66 to 1.78 Å, and lies on a site of Si, which in the perfect crystal has 4 neighbours at a mean 1.88 Å. One Mg has 4 C at 2.07 to 2.20 Å, and lies on a site of Si, which in the perfect crystal has 4 neighbours at a mean 1.88 Å. The host's other largest moves are C by 0.38 Å. The largest moments, in μB, are 0.47 on C.", "nearest_atoms_Å": ["B -0.77 -1.32 0.02", "Mg 0.77 1.32 -0.02", "C 0.65 -0.78 -0.65", "C -2.19 -0.49 -0.58", "C -0.75 -1.32 1.77", "C -0.75 -3.00 -0.59", "C -0.91 2.32 -0.69", "C 0.79 1.33 2.06", "C 2.48 2.31 -0.69"]}, "Bader_charges_and_volumes_in_HSE06": "B +1.77 e and 3.2 Å³; Mg +1.63 e and 5.1 Å³", "elastic_dipole_eV": {"HSE06": [0.3, -2.2, 8.0, 0.0, 0.7, 0.0], "DD-r²SCAN": [0.6, -2.0, 8.4, 0.0, 0.8, 0.0], "r²SCAN": [0.1, -2.6, 8.1, 0.1, 0.8, 0.0]}, "relaxation_volume_Å3": {"HSE06": 1.4, "DD-r²SCAN": 1.6, "r²SCAN": 1.3}, "relaxation_volume_with_the_Fermi_level_at_the_conduction_band_Å3": {"HSE06": 0.7, "DD-r²SCAN": 0.6, "r²SCAN": 0.6}, "slopes_of_the_formation_energy": {"meV_per_%_of_biaxial_strain": {"(0 0 1)": {"HSE06": 35, "DD-r²SCAN": 30, "r²SCAN": 39}}, "meV_per_%_of_strain_under_uniaxial_stress": {"[1 0 0]": {"HSE06": -1, "DD-r²SCAN": -4, "r²SCAN": -1}, "[1 1 0], [0 1 0]": {"HSE06": 22, "DD-r²SCAN": 20, "r²SCAN": 24}}}}], "levels": [{"transition": "(0/-1)", "above_the_valence_band_eV": {"HSE06": 0.67, "DD-r²SCAN": 0.8, "r²SCAN": 0.38}, "growth_of_its_distance_from_the_valence_band_meV_per_GPa": {"HSE06": 1, "DD-r²SCAN": 1, "r²SCAN": 1}, "growth_of_its_distance_from_the_conduction_band_meV_per_GPa": {"HSE06": 1, "DD-r²SCAN": 2, "r²SCAN": 1}}, {"transition": "(-1/-2)", "above_the_valence_band_eV": {"HSE06": 1.13, "DD-r²SCAN": 1.28, "r²SCAN": 0.87}, "growth_of_its_distance_from_the_valence_band_meV_per_GPa": {"HSE06": 3, "DD-r²SCAN": 3, "r²SCAN": 3}, "growth_of_its_distance_from_the_conduction_band_meV_per_GPa": {"HSE06": -1, "DD-r²SCAN": 0, "r²SCAN": 0}}], "agreement_of_the_methods": "Each of the defect's volumes and slopes has 3 methods. Of the 11 that aren't close to zero, they agree on every sign, and their range is a median 18% of the largest size.", "series_in_HSE06": {"hydrostatic_pressure": {"volume_change_%": [-1.5, 0.0, 1.5], "pressure_GPa": [3.6, 0.0, -3.38], "band_gap_eV": [3.154, 3.146, 3.137], "charge_0": {"change_in_formation_energy_meV": [14, 0, -20], "mean_distance_from_B_to_its_4_nearest_C_Å": [1.724, 1.735, 1.746], "mean_distance_from_Mg_to_its_4_nearest_C_Å": [2.119, 2.133, 2.147]}, "charge_-1": {"change_in_formation_energy_meV": [18, 0, -23], "mean_distance_from_B_to_its_4_nearest_C_Å": [1.725, 1.736, 1.747], "mean_distance_from_Mg_to_its_4_nearest_C_Å": [2.105, 2.119, 2.132]}, "charge_-2": {"change_in_formation_energy_meV": [28, 0, -33], "mean_distance_from_B_to_its_4_nearest_C_Å": [1.727, 1.737, 1.748], "mean_distance_from_Mg_to_its_4_nearest_C_Å": [2.094, 2.108, 2.121]}, "(0/-1)_above_the_valence_band_eV": [0.672, 0.669, 0.666], "(-1/-2)_above_the_valence_band_eV": [1.137, 1.127, 1.117]}, "biaxial_strain_on_(0 0 1)": {"strain_%": [-2.0, -1.0, 0.0, 1.0, 2.0], "stress_GPa": [-13.71, -6.58, 0.0, 6.06, 11.62], "volume_change_per_unit_strain": 1.8, "band_gap_eV": [2.986, 3.073, 3.146, 3.145, 3.042], "rise_of_the_valence_top_beyond_its_mean_slope_meV": [14, 3, 0, 62, 158], "charge_0": {"change_in_formation_energy_meV": [4, 16, 0, -41, -105], "mean_distance_from_B_to_its_4_nearest_C_Å": [1.712, 1.723, 1.735, 1.747, 1.758], "mean_distance_from_Mg_to_its_4_nearest_C_Å": [2.099, 2.115, 2.133, 2.151, 2.17]}, "charge_-1": {"change_in_formation_energy_meV": [-162, -60, 0, -38, -142], "mean_distance_from_B_to_its_4_nearest_C_Å": [1.714, 1.725, 1.736, 1.747, 1.759], "mean_distance_from_Mg_to_its_4_nearest_C_Å": [2.083, 2.1, 2.119, 2.137, 2.157]}, "charge_-2": {"change_in_formation_energy_meV": [-149, -55, 0, -100, -289], "mean_distance_from_B_to_its_4_nearest_C_Å": [1.715, 1.726, 1.737, 1.749, 1.761], "mean_distance_from_Mg_to_its_4_nearest_C_Å": [2.073, 2.09, 2.108, 2.126, 2.145]}, "(0/-1)_above_the_valence_band_eV": [0.503, 0.592, 0.669, 0.671, 0.631], "(-1/-2)_above_the_valence_band_eV": [1.14, 1.133, 1.127, 1.066, 0.981]}, "uniaxial_stress_along_[1 0 0]_unless_another_is_named": {"strain_%": [-1.0, 0.0, 1.0], "stress_GPa": [-5.12, 0.0, 4.87], "volume_change_per_unit_strain": 0.71, "band_gap_eV": [3.04, 3.146, 3.068], "rise_of_the_valence_top_beyond_its_mean_slope_meV": [55, 0, 50], "charge_0": {"direction": ["[1 0 0]", null, "[0 1 0]"], "change_in_formation_energy_meV": [-17, 0, -34], "mean_distance_from_B_to_its_4_nearest_C_Å": [1.73, 1.735, 1.741], "mean_distance_from_Mg_to_its_4_nearest_C_Å": [2.127, 2.133, 2.141]}, "charge_-1": {"direction": ["[1 1 0]", null, "[1 0 0]"], "change_in_formation_energy_meV": [-102, 0, -53], "mean_distance_from_B_to_its_4_nearest_C_Å": [1.731, 1.736, 1.739], "mean_distance_from_Mg_to_its_4_nearest_C_Å": [2.112, 2.119, 2.126]}, "charge_-2": {"direction": ["[1 1 0]", null, "[1 0 0]"], "change_in_formation_energy_meV": [-140, 0, -103], "mean_distance_from_B_to_its_4_nearest_C_Å": [1.734, 1.737, 1.742], "mean_distance_from_Mg_to_its_4_nearest_C_Å": [2.1, 2.108, 2.114]}, "(0/-1)_above_the_valence_band_eV": [0.584, 0.669, 0.649], "(-1/-2)_above_the_valence_band_eV": [1.089, 1.127, 1.077]}}, "run_times": ["HSE06 relaxation and search for lower states of the perfect supercell, in the DFT code (400 atoms): 36 s on one H200.", "HSE06 relaxation and search for lower states, in the DFT code, 3 runs (400 atoms): 37 to 43 s each on one H100.", "HSE06 relaxations and searches for lower states under strain of the perfect supercell, in the DFT code, 4 runs (400 atoms): 63 to 113 s each on one H200.", "HSE06 relaxations and searches for lower states under strain, in the DFT code, 3 runs (400 atoms): 206 to 222 s each on one H100.", "HSE06 relaxations and searches for lower states under strain of the perfect supercell, in the DFT code (400 atoms): 61 s on one H100.", "DD-r²SCAN relaxation and search for lower states of the perfect supercell, in the DFT code (400 atoms): 45 s on one H100.", "DD-r²SCAN relaxation and search for lower states, in the DFT code, 3 runs (400 atoms): 48 to 61 s each on one H100.", "r²SCAN relaxation and search for lower states of the perfect supercell, in the DFT code (400 atoms): 122 s on 16 vCPUs (AMD EPYC).", "r²SCAN relaxation and search for lower states, in the DFT code, 3 runs (400 atoms): 289 to 523 s each on 16 vCPUs (AMD EPYC 9755, Intel Xeon 6975P-C)."]}